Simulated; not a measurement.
{"series": "Wet etching by F⁻ with NH₄⁺, with 3 further water molecules: Si–NHSiH₃, with NH₂ or OH on the centre", "what_changes": "the number of OH groups on the centre", "about": "These values are gathered from the members' own records, and the series may have further members that aren't given here. A pair of members is compared in the methods that have both. The methods disagree on it if two put it in opposite orders, each by more than any stated margin, and it's otherwise too close to tell if one is within that margin. Signs are counted likewise. A percentage is null where the mean size is within the margin. Agreement between methods doesn't show that they're right.", "quantities": [{"quantity": "the free-energy barrier at 25 °C, in kJ/mol, as the largest rise from the separate reactants, their complex or an intermediate", "methods_and_checks": ["Each cluster is a free molecule, whose name gives the bond that breaks after a dash, or as atoms 1 and 2 of its SMILES, and one step's rate isn't a film's etch rate. The functionals' values are def2-TZVPD single points by PySCF 2.15.1, in SMD water unless another continuum is named, on B3LYP-D4's structures, which a learned potential proposed, and with B3LYP-D4's vibrations. Any CCSD(T) is Psi4 1.11's DLPNO, with MP2's correction to the basis limit and ωB97M-V's solvation. The separate reactants are the cluster alone, and the etchant with its waters, each at 1 mol/L but for water, which is pure. Every method's barrier is along the path whose top is the lowest found by ωB97M-V, though it may start from a minimum beside that path, and every method's highest free energy is on that same path, which needn't be the lowest by the other methods. These calculations missed their check against measurements. ωB97M-V's barriers are 13 kJ/mol (17%) off on average for molecules in water, and order 49 of 53 clearly different pairs rightly, but its differences are about as far off as the measured ones are large. Against films' etch rates it's 27 kJ/mol (30%) off for Si, Ge and their compounds, and 44 (54%) too low for metals' oxides. It orders only 24 of 35 clear pairs of films rightly, and wrongly makes nitride faster than silica in dilute HF, and Ge slower than Si in H₂O₂.", "The etchant's parts start together, and the cost of bringing them together from a dilute bath is left out."]}, {"quantity": "the path's highest free energy above the separate reactants at 25 °C, in kJ/mol", "methods_and_checks": ["Each cluster is a free molecule, whose name gives the bond that breaks after a dash, or as atoms 1 and 2 of its SMILES, and one step's rate isn't a film's etch rate. The functionals' values are def2-TZVPD single points by PySCF 2.15.1, in SMD water unless another continuum is named, on B3LYP-D4's structures, which a learned potential proposed, and with B3LYP-D4's vibrations. Any CCSD(T) is Psi4 1.11's DLPNO, with MP2's correction to the basis limit and ωB97M-V's solvation. The separate reactants are the cluster alone, and the etchant with its waters, each at 1 mol/L but for water, which is pure. Every method's barrier is along the path whose top is the lowest found by ωB97M-V, though it may start from a minimum beside that path, and every method's highest free energy is on that same path, which needn't be the lowest by the other methods. These calculations missed their check against measurements. ωB97M-V's barriers are 13 kJ/mol (17%) off on average for molecules in water, and order 49 of 53 clearly different pairs rightly, but its differences are about as far off as the measured ones are large. Against films' etch rates it's 27 kJ/mol (30%) off for Si, Ge and their compounds, and 44 (54%) too low for metals' oxides. It orders only 24 of 35 clear pairs of films rightly, and wrongly makes nitride faster than silica in dilute HF, and Ge slower than Si in H₂O₂.", "The etchant's parts start together, and the cost of bringing them together from a dilute bath is left out."], "members": [{"member": "Si(NH₂)₃–NHSiH₃", "ωB97M-V": 68.6, "PBE0-D3(BJ)": 61.0, "r²SCAN-D4": 58.1, "LC-ωPBE-D3(BJ)": 71.9, "ωB97M-V in C-PCM": 66.1}, {"member": "Si(NH₂)₂(OH)–NHSiH₃", "ωB97M-V": 55.4, "PBE0-D3(BJ)": 53.9, "r²SCAN-D4": 48.7, "LC-ωPBE-D3(BJ)": 59.6, "ωB97M-V in C-PCM": 58.3}, {"member": "Si(NH₂)(OH)₂–NHSiH₃", "ωB97M-V": 54.8, "PBE0-D3(BJ)": 52.8, "r²SCAN-D4": 46.6, "LC-ωPBE-D3(BJ)": 58.0, "ωB97M-V in C-PCM": 50.1}, {"member": "Si(OH)₃–NHSiH₃", "ωB97M-V": 50.4, "PBE0-D3(BJ)": 52.4, "r²SCAN-D4": 45.0, "LC-ωPBE-D3(BJ)": 56.6, "ωB97M-V in C-PCM": 45.1}], "agreement": {"margin": 4.0, "all methods": {"on_each_member's_sign": {"agree": 4, "disagree": 0}, "on_each_pair's_order": {"agree": 3, "disagree": 0, "too_close_to_tell": 3}}, "PBE0-D3(BJ) against ωB97M-V": {"on_each_member's_sign": {"agree": 4, "disagree": 0}, "on_each_pair's_order": {"agree": 3, "disagree": 0, "too_close_to_tell": 3}, "mean_difference": -2.27, "mean_absolute_difference_as_percent_of_the_mean_size": 5.7, "mean_absolute_difference_in_changes_between_members_as_percent_of_their_mean_size": 53.1}, "r²SCAN-D4 against ωB97M-V": {"on_each_member's_sign": {"agree": 4, "disagree": 0}, "on_each_pair's_order": {"agree": 3, "disagree": 0, "too_close_to_tell": 3}, "mean_difference": -7.7, "mean_absolute_difference_as_percent_of_the_mean_size": 13.4, "mean_absolute_difference_in_changes_between_members_as_percent_of_their_mean_size": 30.4}, "LC-ωPBE-D3(BJ) against ωB97M-V": {"on_each_member's_sign": {"agree": 4, "disagree": 0}, "on_each_pair's_order": {"agree": 3, "disagree": 0, "too_close_to_tell": 3}, "mean_difference": 4.23, "mean_absolute_difference_as_percent_of_the_mean_size": 7.4, "mean_absolute_difference_in_changes_between_members_as_percent_of_their_mean_size": 17.9}, "ωB97M-V in C-PCM against ωB97M-V": {"on_each_member's_sign": {"agree": 4, "disagree": 0}, "on_each_pair's_order": {"agree": 5, "disagree": 0, "too_close_to_tell": 1}, "mean_difference": -2.4, "mean_absolute_difference_as_percent_of_the_mean_size": 6.7, "mean_absolute_difference_in_changes_between_members_as_percent_of_their_mean_size": 48.6}}}]}